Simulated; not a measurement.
{"formula": "K2Y2Sb2S9", "space_group": "Pba2", "property": "Bader charges", "method": {"name": "r²SCAN, with Bader's analysis of the density", "program": "our DFT code", "known_error": "In our tests on over 100 crystals, our DFT code's and VASP's mean charges of an element differed by 0.01 e in the median, and by about 0.3 e at most, in perchlorates, where our DFT code's match a calculation with all the electrons."}, "notes": ["Sites are numbered by element in the order of the structure's list, and are given only where an element's atoms differ by 0.05 e or more.", "A Bader charge is not an oxidation state: in a salt it's usually smaller, and in an alloy it also counts how the atoms share the space.", "Our own script averages the atoms' charges, and gives any maximum of the density on a bond between two like atoms of a non-metal or metalloid to those atoms.", "The values leave out spin–orbit coupling.", "The remaining notes are on the crystal's structure and ground state.", "The gap in r²SCAN is typically 20 to 30% too narrow, by our tests."], "values": {"mean_charges_e": {"K": 0.83, "Y": 2.01, "Sb": 1.27, "S": -0.92}, "charges_of_unlike_sites_e": {"S1": -1.0, "S2": -0.71, "S3": -1.04, "S4": -1.13, "S5": -0.74}, "mean_basin_volumes_Å3": {"K": 20.6, "Y": 14.4, "Sb": 21.1, "S": 28.5}}, "structure": {"cell": {"a": 11.016, "b": 16.724, "c": 4.016}, "sites": [["K", "4c", 0.2149, 0.442, 0], ["Y", "4c", 0.1143, 0.7055, 0.002], ["Sb", "4c", 0.0574, 0.1187, 0.4476], ["S", "2a", 0, 0, 0.0304], ["S", "4c", 0.0106, 0.3744, 0.4973], ["S", "4c", 0.1185, 0.2175, 0.0078], ["S", "4c", 0.1482, 0.8224, 0.4954], ["S", "4c", 0.1753, 0.5932, 0.5104]], "relaxed_in": "r²SCAN", "starting_structure": "a guess, made by putting other elements into another crystal's structure, and relaxing or resizing it with learned potentials"}, "ground_state": {"method": "r²SCAN", "program": "our DFT code", "energy_above_hull_meV_per_atom": 0, "magnetic_order": "none"}, "run_times": {"this_property": ["Our DFT code, r²SCAN single point with Bader charges (30 atoms, 60 k-points): 41 s on 16 vCPUs (Intel Xeon)."]}}